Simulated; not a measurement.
{"formula": "Sr2Al3O6F", "space_group": "P-1", "property": "elastic stiffness", "method": {"name": "r²SCAN, from the stresses under strains of about 1% with the atoms relaxed, at 0 K", "program": "dft", "known_error": "In our tests of r²SCAN on semiconductors and insulators without moments, the bulk modulus was typically 6% from the measured one (167 crystals), and the shear modulus 4%, mostly too high (57)."}, "notes": ["The constants are the independent ones, in Voigt's notation, with x along a and y in the plane of a and b.", "The first three moduli are a polycrystal's, as Hill's means of Reuss's and Voigt's bounds, and they give the sound speeds and the Debye temperature. The hydrostatic bulk modulus is a single crystal's, in the limit of zero pressure. The minimum conductivity is Cahill's estimate of what vibrations alone would carry in the same solid fully disordered, at high temperature, and isn't the crystal's.", "An elastically stable crystal can still have unstable vibrations.", "The remaining notes are on the crystal's structure and ground state.", "The gap in r²SCAN is typically 20 to 30% too narrow, by our tests."], "values": {"bulk_modulus_GPa": 86.8, "shear_modulus_GPa": 49.8, "young_modulus_GPa": 125, "poisson_ratio": 0.26, "elastically_stable": true, "elastic_constants_GPa": {"C11": 133, "C12": 54.9, "C13": 57.5, "C22": 150, "C23": 52.8, "C33": 174, "C44": 50.4, "C55": 52.2, "C66": 51.2, "C14": 3.2, "C15": -3.6, "C16": -1.3, "C24": 2.2, "C25": -0.6, "C26": -6.5, "C34": 2.0, "C35": -3.8, "C36": -0.8, "C45": 3.9, "C46": -0.4, "C56": 0.1}, "density_g_per_cm3": 3.74, "hydrostatic_bulk_modulus_GPa": 86.1, "bulk_modulus_bounds_GPa": [86.1, 87.5], "shear_modulus_bounds_GPa": [49.4, 50.2], "universal_anisotropy_index": 0.1, "bulk_over_shear_modulus": 1.74, "young_moduli_along_x_y_z_GPa": [103, 121, 143], "linear_compressibilities_along_x_y_z_per_TPa": [4.61, 3.95, 3.04], "longitudinal_sound_speed_km_per_s": 6.4, "transverse_sound_speed_km_per_s": 3.65, "mean_sound_speed_km_per_s": 4.06, "debye_temperature_K": 504, "minimum_lattice_thermal_conductivity_W_per_m_K": 1.3}, "structure": {"cell": {"a": 7.205, "b": 10.507, "c": 10.562, "alpha": 114.32, "beta": 103.05, "gamma": 103.58}, "sites": [["Sr", "2i", 0.1696, 0.4073, 0.3682], ["Sr", "2i", 0.1896, 0.3431, 0.9646], ["Sr", "2i", 0.224, 0.9907, 0.9998], ["Sr", "2i", 0.2409, 0.0371, 0.4076], ["Al", "2i", 0.0219, 0.7584, 0.458], ["Al", "2i", 0.2584, 0.6991, 0.2379], ["Al", "2i", 0.3386, 0.7237, 0.6839], ["Al", "2i", 0.3419, 0.682, 0.9566], ["Al", "2i", 0.3903, 0.0404, 0.7287], ["Al", "2i", 0.4353, 0.4567, 0.7021], ["O", "2i", 0.0566, 0.7388, 0.2935], ["O", "2i", 0.1223, 0.6521, 0.5232], ["O", "2i", 0.1402, 0.9498, 0.5952], ["O", "2i", 0.1779, 0.6504, 0.0485], ["O", "2i", 0.2352, 0.2926, 0.5547], ["O", "2i", 0.2411, 0.7368, 0.8272], ["O", "2i", 0.3205, 0.5555, 0.2573], ["O", "2i", 0.3998, 0.5223, 0.8726], ["O", "2i", 0.4205, 0.1661, 0.9127], ["O", "2i", 0.4531, 0.5899, 0.6402], ["O", "2i", 0.4661, 0.8707, 0.3451], ["O", "2i", 0.4982, 0.9075, 0.7408], ["F", "2i", 0.0324, 0.9514, 0.1548], ["F", "2i", 0.1335, 0.2119, 0.1264]], "relaxed_in": "r²SCAN", "starting_structure": "a guess, made by putting other elements into another crystal's structure, and relaxing or resizing it with learned potentials"}, "ground_state": {"method": "r²SCAN", "program": "dft", "energy_above_hull_meV_per_atom": 0, "magnetic_order": "none"}, "run_times": {"this_property": ["r²SCAN relaxation in a fixed cell for the elastic constants, 13 runs (48 atoms, 36 k-points): from 26 s (4 steps) to 90 s (5 steps) on 16 vCPUs, summing to 12 min."]}}